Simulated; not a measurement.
{"material": "P6₃/mmc Li₃P(0001) on R-3m Cs₂O(0001)", "family": "junctions of semiconductors and insulators", "design": {"substrate": "Cs2O", "film": "Li3P", "fit": 1}, "method": "One abrupt interface between two stoichiometric slabs in vacuum, at 0 K, with the film strained to the substrate. Indices are on the axes of each space group's standard setting. Each crystal was relaxed beforehand in r²SCAN+rVV10 in VASP. The learned potential PET-MAD ranked its faces and endings, and with D3 chose the arrangement, and but for magnetic metals and some other magnets set the film's thinning and inner displacements and each slab's far face, which DFT holds as they are. r²SCAN+rVV10 in our DFT code (PAW, 480 eV, dipole correction) relaxed up to 6 Å on each side of the interface, and the same atoms of each slab alone, for up to three pairs of endings. The values are those of the pair with the highest work of separation less the cost of its two cuts, which is the potential's less what the bare slabs gain in DFT. Band edges are those of the unstrained bulk crystals in HSE06, plus any spin–orbit shift from r²SCAN in VASP, lined up by the atoms' potentials in each slab's middle, and followed to the interface along any field there.", "check_against_measurements": {"summary": "The valence offsets were compared with published measurements on 103 pairs, whatever face was measured, and the conduction offsets on 40, many of them derived from measured gaps. They were 0.91 and 0.93 eV off (root mean square). Half of the valence offsets were within 0.38 eV, but 19 missed by over 1 eV, and the worst by 3.9 eV. Sorted afterwards, those with a face that is said to be made neutral by a partly filled plane, or with a warning of a field, did no better than predicting no change, and those with a gap of over 6 eV were about 1.2 eV off. The work and the dipole are unchecked. About a fifth of the library was added after this comparison: most of its magnets, ordered alloys and semimetals, every crystal of over 24 atoms, and those with Pr, Nd or a noble gas.", "properties": {"valence offset": {"bar": "missed, with a mean error in a change of 0.92 eV, against a bar of 0.35 and 1.76 for predicting no change", "least_change_taken_as_resolved": "0.95 eV"}, "conduction offset": {"bar": "missed, with a mean error in a change of 0.70 eV, against a bar of 0.35 and 1.42 for predicting no change", "least_change_taken_as_resolved": "0.95 eV"}}}, "known_limit": "Our DFT code often warns that a k-mesh, which is shifted off Γ, lacks the crystal's symmetry. For 107 bulk crystals with that warning, the HSE06 gaps were within 0.1 eV of VASP's. Its effect on the slabs is untested.", "warnings": ["Nothing tests how far the two crystals would react in time, or whether this interface could be grown. Other faces, endings or oxygen contents can give very different values."], "caution": "Some of these results are doubtful; see the notes after them.", "substrate": {"formula": "Cs2O", "space_group": "R-3m", "lattice_lengths_A": [4.155, 4.155, 19.272], "face": "(0001)", "cells_in_the_ending": 1, "outer_planes_before_relaxing": "Cs, O at 1.5 Å", "on_the_relaxed_bare_face": "each element's outermost atom lies at a depth of 0.0 Å for Cs and 1.5 Å for O", "hse06_gap_eV": 2.27, "r2scan_rvv10_gap_without_spin_orbit_coupling_eV": 1.58, "spin_orbit_coupling_included": true, "bare_ionisation_energy_eV": 2.24, "bare_electron_affinity_eV": -0.03}, "film": {"formula": "Li3P", "space_group": "P6_3/mmc", "lattice_lengths_A": [4.221, 4.221, 7.534], "face": "(0001)", "cells_in_the_ending": 1, "outer_planes_before_relaxing": "Li, LiP at 1.3 Å, Li at 2.5 Å", "on_the_relaxed_bare_face": "each element's outermost atom lies at a depth of 0.0 Å for Li and 1.1 Å for P", "note": "The lattice lengths are the unstrained crystal's, and the bare levels the strained film's.", "hse06_gap_eV": 1.28, "r2scan_rvv10_gap_without_spin_orbit_coupling_eV": 1.05, "spin_orbit_coupling_included": false, "bare_ionisation_energy_eV": 3.29, "bare_electron_affinity_eV": 2.01}, "fit": "1 cell of Li₃P(0001) on 1 of Cs₂O(0001), with [1-210] along [1-210], in 14.9 Å² and 33 atoms; the film is strained by −1.6% and −1.6% in the plane and +0.1% along its normal", "values": {"valence_offset_eV": -0.62, "conduction_offset_eV": -1.6, "work_of_separation_J_per_m2": 0.2, "shortest_distance_across_A": 3.49, "interface_dipole_eV": 0.43, "alignment": "staggered (type II), with the lower conduction edge in Li₃P and the higher valence edge in Cs₂O"}, "standard_errors": {}, "definitions": {"valence_offset_eV": "The film's valence edge less the substrate's.", "conduction_offset_eV": "The film's conduction edge less the substrate's.", "work_of_separation_J_per_m2": "The energy to part the interface into two relaxed slabs, with the film still strained.", "shortest_distance_across_A": "The shortest distance between an atom of the substrate and one of the film.", "interface_dipole_eV": "How far joining raises the film's levels against the substrate's, from where a common vacuum level puts them."}, "search": ["the learned potential PET-MAD, with D3's dispersion, relaxed 32 placings, and has a work of separation of 0.34 J/m² for this one", "Cs₂O ends, before relaxing and in one cell of its face, in Cs, O at 1.5 Å", "Li₃P ends, before relaxing and in one cell of its face, in Li, LiP at 1.3 Å, Li at 2.5 Å"], "other_endings": [], "bonding": "shortest distance across 3.49 Å (Li–Cs, the film's atom first); contacts within 1.17 times their covalent radii and 0.7 Å of both atoms' shortest: Li–Cs 26.8 per nm² at 3.49–3.80 Å", "structure": {"cell_A": [[4.155, 0.0, 0.0], [-2.077, 3.598, 0.0], [0.0, 0.0, 53.76]], "symbols": "Cs O Cs Cs O Cs Cs O Cs Li Li P Li Li Li P Li Li Li P Li Li Li P Li Li Li P Li Li Li P Li", "substrate_atoms": 9, "positions_from_the_learned_potential_A": [[0.01, 0.0, 7.36], [-0.0, 2.41, 8.91], [2.08, 1.2, 10.37], [-0.0, 2.4, 13.69], [2.08, 1.2, 15.21], [0.0, 0.0, 16.72], [2.02, 1.15, 19.92], [2.01, 3.56, 21.34], [-0.05, 2.35, 22.89], [1.97, 1.15, 46.4], [-0.1, 2.35, 45.15], [1.97, 3.55, 45.26], [1.97, 1.15, 43.99], [1.97, 3.55, 42.74], [-0.1, 2.35, 41.51], [1.97, 1.15, 41.51], [1.97, 3.55, 40.26], [1.97, 1.15, 38.99], [-0.1, 2.35, 37.74], [1.97, 3.55, 37.74], [1.97, 1.15, 36.49], [1.97, 3.55, 35.22], [-0.1, 2.35, 33.97], [1.97, 1.15, 33.97], [1.97, 3.55, 32.72], [1.97, 1.15, 31.45], [-0.11, 2.35, 30.26], [1.97, 3.55, 30.22], [1.97, 1.15, 28.99], [1.97, 3.54, 27.78], [-0.11, 2.35, 26.62], [1.97, 1.15, 26.4], [1.97, 3.55, 25.42]], "relaxed_positions_A": [[0.01, 0.0, 7.36], [-0.0, 2.41, 8.91], [2.08, 1.2, 10.37], [0.0, 2.4, 13.69], [2.08, 1.2, 15.21], [0.0, 0.0, 16.72], [2.03, 1.17, 19.91], [2.03, 3.56, 21.38], [-0.05, 2.36, 22.86], [1.97, 1.15, 46.55], [-0.1, 2.35, 45.29], [1.97, 3.55, 45.41], [1.97, 1.15, 44.13], [1.97, 3.55, 42.88], [-0.1, 2.35, 41.65], [1.97, 1.15, 41.65], [1.97, 3.55, 40.4], [1.97, 1.15, 39.13], [-0.1, 2.35, 37.88], [1.97, 3.55, 37.88], [1.97, 1.15, 36.63], [1.97, 3.55, 35.36], [-0.1, 2.35, 34.11], [1.97, 1.15, 34.11], [1.97, 3.55, 32.86], [1.97, 1.15, 31.59], [-0.1, 2.35, 30.33], [1.97, 3.55, 30.34], [1.98, 1.15, 29.09], [1.98, 3.55, 27.85], [-0.1, 2.35, 26.66], [1.98, 1.15, 26.54], [1.98, 3.55, 25.44]], "largest_force_eV_per_A": 0.03}, "notes_on_the_results": {"warnings": ["Alone, the slab of Cs₂O has states deep in its gap, as a face that isn't fully reconstructed does. Its bare levels, the dipole and the work may therefore be far from a real surface's, and so may the line-up where the crystals hardly bond."]}, "run_times": ["structure search with the learned potential PET-MAD and D3 (33 atoms): 89 s on 16 vCPUs (AMD EPYC).", "r²SCAN+rVV10 potentials and edges of a bulk crystal in our DFT code, 2 runs (3 to 8 atoms): 3 to 4 s each on 16 vCPUs (AMD EPYC).", "HSE06 band edges of a bulk crystal in our DFT code, 2 runs (3 to 8 atoms): 5 to 13 s each on 16 vCPUs (AMD EPYC, Intel Xeon).", "r²SCAN+rVV10 relaxation of a slab in our DFT code, 2 runs (24 to 33 atoms): 85 to 134 s each on 16 vCPUs (Intel Xeon).", "r²SCAN+rVV10 single point of a slab in our DFT code, 2 runs (24 to 33 atoms): 10 to 21 s each on 16 vCPUs (Intel Xeon).", "r²SCAN+rVV10 relaxation of a slab in our DFT code (9 atoms): 49 s on 16 vCPUs (Intel Xeon).", "r²SCAN+rVV10 single point of a slab in our DFT code (9 atoms): 30 s on 16 vCPUs (Intel Xeon)."]}